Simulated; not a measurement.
{"property": "nucleation of a metal on a surface: a small cluster, flat against heaped", "metal": "Mg", "atoms": 5, "substrate": "Ti(0001)", "series": ["Mg clusters on Ti(0001), by the number of atoms", "Clusters of 5 atoms on Ti(0001), by the metal", "Clusters of 5 Mg atoms, by the substrate"], "slab": "The slab was cut from the bulk crystal, and its lowest 32 atoms are held. Its cell has 64 atoms.", "method": "Plane-wave PAW DFT, with a dipole correction, a 3×3 k-mesh and 0.15 eV of Gaussian smearing, from which the energies are extrapolated to none. PBEsol (cutoff 420 eV) chose the structures. r²SCAN+rVV10 (450 eV) and RPBE (420 eV) relaxed those again wherever they give a value, with no wider search. Each of these has its own lattice constant, with r²SCAN+rVV10's c/a. In the DFT code each final energy had a search for lower electronic states with collinear spins, which doesn't try every magnetic order. There is no spin–orbit, zero-point or thermal term, and no vibrations were calculated. The free atom is in each method's lowest state, which needn't be the real atom's.", "search": "The learned potentials PET-MAD-S v1.6.0 and PET-OMat-S v1.0.0 (with D3) relaxed 200 random, grown and altered starts, and any that split or came within 4.3 Å of its periodic image was dropped. PBEsol at 420 eV on a 2×2 k-mesh shifted off Γ began to relax 13 of their low structures, and went on with 7, of which 2 had the full settings. A potential also chose some of the relaxations' steps, but every structure here ends on DFT's own forces (at most 0.06 eV/Å, or 0.08 in the other relaxed methods). The lone adatom was relaxed from a structure that another search had found.", "definitions": "A cluster is heaped if an atom sits on top of others, or stands over 1.2 Å above one and clearly further from the slab, so an upright one counts. Any other is called flat, and can be tilted, puckered or even three-dimensional. Either may be a saddle. One under which a bond of the slab has parted counts apart, as reacted. Reactions, alloying and defects weren't searched for. But for their difference, the energies are of the lower of flat and heaped, and a positive binding is a gain.", "known_errors": "This method missed our own marks against measurements. In r²SCAN+rVV10, dimers' binding on metals had a median error of 47% (0.09 eV; always guessing the measured median gives 34%), too strong in 6 of 14, with the right sign in 10 of 11 changes over 0.1 eV. Lone atoms' binding, nearly all on metals, had a median error of 26% (0.53 eV; always guessing the measured median gives 15%), too strong in 21 of 26, with the right sign in 48 of 62 changes over 0.1 eV. Whether the flat cluster of six is the lower gave the observed wetting in 50 of 59 pairs, and wrongly said 'wets' in 9 and 'does not wet' in 0, while guessing that metals alone are wetted gets 50. No nitride, silica or passivated face was among these. A search of twice the effort from another seed, on 25 random pairs of this sort, ended over 0.1 eV lower for 8 of 129 structures and as much higher for 1 (by at most 1.2 eV, or 11% of that one's binding against free atoms). It found 6 forms that the first hadn't, and missed 3. With a denser mesh (and a metal one layer thicker) or a wider sheet, the binding per atom of 12 clusters of four against free atoms moved by at most 0.09 eV (2%). Heaped less flat moved by at most 0.11 eV (10% of its mean size), but for one case whose new search missed the lowest heap, by 2.0 eV.", "doubts": ["Some of these results are doubtful; see the notes after them."], "energies_eV": {"binding per atom, against lone adatoms": {"PBEsol": -0.02, "r²SCAN+rVV10": -0.08, "RPBE": -0.02}, "binding of the last atom, against a lone adatom": {"PBEsol": -0.1, "r²SCAN+rVV10": -0.06, "RPBE": -0.05}, "energy per atom over the bulk metal": {"PBEsol": -0.43, "r²SCAN+rVV10": -0.25, "RPBE": -0.28}, "binding per atom, against free atoms": {"PBEsol": 2.15, "r²SCAN+rVV10": 2.06, "RPBE": 1.62}, "binding against two clusters, of 3 and 2 atoms": {"PBEsol": -0.08, "RPBE": -0.01}}, "agreement_on_the_sign": {"binding per atom, against lone adatoms": "too close to tell, as a value is within 0.04 eV of zero"}, "forms_not_found": {"heaped": "Of the heaped structures that PBEsol followed, 3 became flat."}, "structures_in_PBEsol": {"surface_cell_ang": [[11.6, 0.0], [5.8, 10.05]], "flat": {"shape": "planar", "raised_atoms": 0, "distances_between_neighbours_ang": [3.19, 3.2, 3.34, 3.37, 3.37, 3.86], "each_atom's_nearest_in_the_slab_ang": ["Ti 2.72, Ti 3.02, Ti 3.03", "Ti 2.68, Ti 3.01", "Ti 2.86, Ti 2.88", "Ti 2.67, Ti 2.92", "Ti 2.87, Ti 2.92, Ti 2.96"], "heights_over_the_clean_slab's_highest_atom_but_H_ang": [2.23, 2.25, 2.42, 2.27, 2.41], "largest_move_of_a_slab_atom_but_H_ang": 0.3, "atoms'_Hirshfeld_moments_muB": [0.0, 0.0, 0.0, 0.0, 0.0], "moment_of_the_cell_muB": 11.2, "work_function_eV": 3.32, "binding_within_the_cluster_lifted_off_and_frozen_eV": 1.42, "binding_of_that_frozen_cluster_to_the_slab_eV": 9.31, "distance_to_its_periodic_image_ang": 5.3, "atoms_from_its_middle_ang": ["Mg 1.38 3.05 -0.09", "Mg -0.04 -2.64 -0.07", "Mg -0.55 0.52 0.11", "Mg -3.57 -0.91 -0.05", "Mg 2.78 -0.02 0.09"], "nearest_slab_atoms_ang": ["Ti -4.34 -0.92 -2.60", "Ti 0.00 -3.46 -2.62", "Ti 1.51 4.21 -2.55", "Ti 0.09 1.65 -2.44", "Ti 1.39 -0.96 -2.24", "Ti -1.52 -1.02 -2.13", "Ti 2.90 1.64 -2.30", "Ti 4.34 -0.88 -2.27", "Ti -2.76 1.50 -2.19", "Ti -2.86 -3.38 -2.16"]}}, "lone_adatom": {"binding_against_the_free_atom_eV": {"PBEsol": 2.17, "r²SCAN+rVV10": 2.14, "RPBE": 1.64}, "in_PBEsol": {"each_atom's_nearest_in_the_slab_ang": ["Ti 2.55"], "heights_over_the_clean_slab's_highest_atom_but_H_ang": [2.2], "largest_move_of_a_slab_atom_but_H_ang": 0.35, "atoms'_Hirshfeld_moments_muB": [0.0], "moment_of_the_cell_muB": 15.0, "work_function_eV": 3.97}}, "free_atom's_unpaired_electrons": {"PBEsol": 0.0, "r²SCAN+rVV10": 0.0, "RPBE": 0.0}, "bulk_metal_cohesive_energy_eV": {"PBEsol": 1.72, "r²SCAN+rVV10": 1.82, "RPBE": 1.33}, "clean_slab_in_PBEsol": {"work_function_eV": 4.47}, "other_runs": "Those of the lone adatom, the clean slab and the other references are in this pair's record of two atoms, and each smaller cluster's in its own.", "notes_on_the_results": {"doubts": ["With 4 and 5 Mg a learned potential gave a lower structure that came too near its periodic image, such as an endless chain, so a larger cell may hold a lower and longer shape.", "The program questioned the state or energy of the lone adatom in PBEsol (unconfirmed_state), the flat cluster of 4 in PBEsol (unconfirmed_state), the heaped cluster of 4 in PBEsol (unconfirmed_state), the flat cluster in PBEsol (unconfirmed_state) and the clean slab in PBEsol (unconfirmed_state).", "The clean slab is magnetic in PBEsol, r²SCAN+rVV10 and RPBE, which may be an artefact, and the energies there include whatever of that magnetism the metal quenches."]}, "run_times": ["search for a cluster's structures on the learned potential PET-MAD-S v1.6.0 (69 atoms): 454 s on 8 vCPUs (AMD EPYC).", "search for a cluster's structures on the learned potential PET-OMat-S v1.0.0 (69 atoms): 200 s on 8 vCPUs (Intel Xeon).", "PBEsol points of a first look at a cluster (first steps chosen on PET-MAD-S v1.6.0, corrected to them), in the DFT code, 8 runs (69 atoms): 19 to 33 s each on one H100.", "PBEsol points of a first look at a cluster (first steps chosen on PET-OMat-S v1.0.0, corrected to them), in the DFT code, 5 runs (69 atoms): 18 to 22 s each on one H100.", "PBEsol points that relax a cluster (first steps chosen on PET-MAD-S v1.6.0, corrected to them), in the DFT code, 4 runs (69 atoms): 16 to 52 s each on one H100.", "PBEsol points that relax a cluster (first steps chosen on PET-OMat-S v1.0.0, corrected to them), in the DFT code, 2 runs (69 atoms): 45 to 55 s each on one H100.", "PBEsol points that relax a cluster, with the search for lower states (first steps chosen on PET-MAD-S v1.6.0, corrected to them), in the DFT code (69 atoms): 65 s on one H100.", "PBEsol points that relax a cluster, with the search for lower states (first steps chosen on PET-OMat-S v1.0.0, corrected to them), in the DFT code (69 atoms): 68 s on one H100.", "r²SCAN+rVV10 points that relax a cluster, with the search for lower states (first steps chosen on PET-OMat-S v1.0.0, corrected to them), in the DFT code (69 atoms): 75 s on one H100.", "RPBE points that relax a cluster, with the search for lower states (first steps chosen on PET-OMat-S v1.0.0, corrected to them), in the DFT code (69 atoms): 37 s on one H100.", "PBEsol single points of a cluster lifted off its slab, with the search for lower states, in the DFT code (5 atoms): 9 s on one H100."]}